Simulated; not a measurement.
{"formula": "CaNiGe3", "space_group": "Cmmm", "property": "Bader charges", "method": {"name": "r²SCAN, with Bader's analysis of the density", "program": "our DFT code", "known_error": "In our tests on over 100 crystals, our DFT code's and VASP's mean charges of an element differed by 0.01 e in the median, and by about 0.3 e at most, in perchlorates, where our DFT code's match a calculation with all the electrons."}, "notes": ["Sites are numbered by element in the order of the structure's list, and are given only where an element's atoms differ by 0.05 e or more.", "A Bader charge is not an oxidation state: in a salt it's usually smaller, and in an alloy it also counts how the atoms share the space.", "Our own script averages the atoms' charges, and gives any maximum of the density on a bond between two like atoms of a non-metal or metalloid to those atoms.", "Electrons between the atoms, as in an electride, count as an atom's unless the density has a maximum there."], "structure": {"cell": {"a": 4.066, "b": 21.786, "c": 4.156}, "sites": [["Ca", "4i", 0, 0.168, 0], ["Ni", "4j", 0, 0.3911, 0.5], ["Ge", "4i", 0, 0.4434, 0], ["Ge", "4j", 0, 0.0566, 0.5], ["Ge", "4j", 0, 0.2841, 0.5]], "relaxed_in": "r²SCAN", "starting_structure": "a guess, made by putting other elements into a structure that a learned potential had relaxed, and scaling its cell"}, "values": {"mean_charges_e": {"Ca": 1.39, "Ni": -0.47, "Ge": -0.31}, "charges_of_unlike_sites_e": {"Ge1": -0.09, "Ge2": -0.07, "Ge3": -0.75}, "mean_basin_volumes_Å3": {"Ca": 13.4, "Ni": 15.2, "Ge": 21.2}}, "ground_state": {"method": "r²SCAN", "program": "our DFT code", "energy_above_hull_meV_per_atom": 0, "magnetic_order": "none"}, "run_times": {"this_property": ["Our DFT code, r²SCAN single point with Bader charges (10 atoms, 480 k-points): 67 s on 4 vCPUs (Intel Xeon)."]}}